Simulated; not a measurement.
{"reaction": "MoO2Cl2 + N2H4 → MoO2(NH2NH)Cl + HCl", "what": "Protolysis in the gas: the NH2NH of N2H4 takes the place of Cl on Mo, and that leaves with its H.", "about": "One reaction of two uncharged molecules in the gas. The first is a precursor for atomic layer or chemical vapour deposition, a fragment of one or the product of its earlier exchanges, and the other a co-reactant, etchant, by-product or radical that it may meet. Such reactions run where doses overlap, and are only analogues of those on a surface. The reaction was listed by rule, so the same pair may react faster in another way, and its molecules may never have been made. Each is taken as a monomer, though some, such as BH3 and many of Al's, dimerise. Formulas show which atoms are joined, and no multiple bonds.", "method": {"program": "PySCF 2.15.1, in Gaussian basis sets with density fitting. Elements beyond Kr have scalar-relativistic core potentials, and lighter ones no relativity.", "search": "The learned potential OrbMol-v2 searched each molecule's shapes, conformers and spins. It sought the path from random guesses with the bonds half made, and by drawing the free molecules together, and followed each saddle down on both sides. Isomers of one complex are taken to interconvert freely.", "structures": "The lowest few forms of each molecule and the lowest path's saddles were relaxed in ωB97X-D3(BJ), in def2-TZVP with def2-SVP on C and H. So were that path's intermediates, and the reactants' complex and the deepest one where the potential binds them by over 34 kJ/mol, in one whole spin. That functional also gave the harmonic vibrations (by finite differences), the dipoles, the Mayer bond orders and the Hirshfeld charges, whose free atoms are spherical, spin-restricted Hartree–Fock ones.", "energies": "Single points on those structures in def2-TZVPD, with no counterpoise correction. ωB97M-V is the main method, and each molecule has the spin that is lowest in it. Open shells are unrestricted, and so is a singlet saddle, pair's complex or molecule with a partly filled d shell, where ωB97X-D3(BJ) finds that lower. Those states were tested for stability only in that functional, from which the others start. The d⁰ molecules of Cr, Ru and Os were tested too, unless a doubt says otherwise, but are taken as open shells only where all four functionals prefer that by 8 kJ/mol or more, since exact exchange favours it. Other singlet molecules are restricted and untested. r²SCAN has no exact exchange, and usually puts barriers too low. Spin–orbit coupling is left out, but for the levels of free O, OH and halogen atoms, which are from separate first-order PBE0 runs in our DFT code.", "CCSD(T)": "On restricted Hartree–Fock orbitals with a frozen core, in def2-TZVPP, plus MP2's change on going to def2-QZVPP. It isn't extrapolated to a complete basis. Transition metals' outer s and p shells, and the d shells of Ga to Br and In to I, are correlated in these valence bases with no counterpoise correction, which overbinds their saddles and complexes (by up to 26 kJ/mol, or 39%, in a few tests in MP2).", "thermal_terms": "Ideal gases at 1 bar, of rigid rotors with unscaled harmonic vibrations, each in one conformer. The entropy of modes under about 100 cm⁻¹ is damped by Grimme's formula. All the methods share these terms.", "rates": "Transition-state theory from the free reactants over each saddle, with Eckart's tunnelling. That is in series with their meeting, as hard spheres 5 Å across, and with the products' parting, by detailed balance with such a meeting (or for a single product, with its falling apart at kT/h). They're forward rates, in the limit of high pressure, with any complex in a steady state. An error of 10 kJ/mol changes one eightfold at 300 °C. The shared entropies' error can be tenfold too, and isn't in the spread."}, "known_errors": ["Against measurements on small molecules, ωB97M-V missed three of our five marks. Its reaction enthalpies are off by 7 kJ/mol on average (8%) in 27 cases with no transition metal, which passed, and by 20 (24%) in 14 with one, which missed. Its 16 rates of abstraction are off threefold on average, which passed. Its 12 other rates are off twentyfold, and their changes between like cases by 106%, which missed. The worst are its only two of transition metals: Ti(NMe2)4 with NH3 is ten million times too slow, for no known reason, and Fe(CO)4 with H2, which changes spin, 20,000 times too fast. Its 20 activation energies are off by 7 kJ/mol (42%), which missed. In that order CCSD(T), which lacks that Ti case, is off by 6%, 16%, elevenfold, eightfold and 21%. Four more cases have no calculated rate. Nearly all the rates are of silanes and germanes, and none is of Mo, W, Ru, Rh or Ir, nor of an exchange between centres, a silylation, an addition to an oxo or a transfer of O.", "In 47 random cases with a rate, most of them small, a separate search from other random starts gave one over ten times higher in 1 (2%), by 300,000 times, and over ten times lower in 2.", "DFT refines only the potential's lowest saddle for a stage, unless that fails. "], "molecules": {"MoO2Cl2": {"spin": "singlet", "reacting_bonds": ["Mo–Cl 2.24 Å, order 1.00"], "charges_e": ["Mo +0.89"], "dipole_D": 1.02, "symmetry_number": 2}, "N2H4": {"spin": "singlet", "reacting_bonds": ["H–N 1.02 Å, order 0.99"], "dipole_D": 2.04, "symmetry_number": 2}, "MoO2(NH2NH)Cl": {"spin": "singlet", "reacting_bonds": ["Mo–N 1.94 Å, order 0.90; summed over that group's 2 donor atoms, 1.21"], "charges_e": ["Mo +0.87"], "dipole_D": 6.1, "symmetry_number": 1}, "HCl": {"spin": "singlet", "reacting_bonds": ["H–Cl 1.28 Å, order 0.99"], "dipole_D": 1.26, "symmetry_number": 1}}, "reaction_enthalpy_at_298_K_kJ_mol": {"ωB97M-V": 11.4, "PW6B95-D3(BJ)": 14.5, "PBE0-D3(BJ)": 14.0, "r²SCAN-D4": 14.0, "CCSD(T)": 13.2, "range": "3.1 kJ/mol, 23% of their mean size", "signs": "agree"}, "of_which_zero_point_kJ_mol": -11.7, "reaction_entropy_at_298_K_J_mol_K": -15.8, "ωB97M-V_reaction_free_energy_at_1_bar_kJ_mol": {"100 °C": 17.4, "200 °C": 18.7, "300 °C": 19.9, "400 °C": 20.9}, "paths": [{"whole_spin": "singlet", "tries": 248, "path": "The lowest found. A lower one may exist.", "stages": [{"saddle_between": "the reactants' complex and the products' complex, by descents in DFT", "imaginary_mode_cm-1": "46i", "enthalpy_over_the_free_reactants_at_298_K_kJ_mol": {"ωB97M-V": 14.9, "PW6B95-D3(BJ)": 19.3, "PBE0-D3(BJ)": 6.6, "r²SCAN-D4": 5.5, "CCSD(T)": 15.6, "range": "13.8 kJ/mol, 111% of their mean size", "signs": "agree"}, "of_which_zero_point_kJ_mol": 0.7, "entropy_at_298_K_J_mol_K": -176.2, "parting": ["Mo–Cl 3.69 Å, order 0.07", "H–N 1.09 Å, order 0.73"], "forming": ["Mo–N 2.10 Å, order 0.59; summed over that group's 2 donor atoms, 1.10", "H–Cl 1.87 Å, order 0.32"], "other_bonds_between_the_two": ["Cl–H 2.02 Å, order 0.23"], "charge_on_the_first_reactants_atoms_e": -0.37, "structure_Å": "Mo 0.00 0.00 0.00; Cl -0.71 -3.55 0.72; Cl 2.23 -0.16 -0.42; O -0.18 0.04 1.65; O -0.52 1.44 -0.66; N -0.43 -1.64 -1.36; H -0.53 -1.55 -2.36; H -0.19 -2.60 -0.98; N -1.58 -1.25 -0.60; H -2.38 -0.96 -1.16; H -1.70 -2.10 0.07"}], "lowest_complexes_found": [{"what": "the reactants' complex", "enthalpy_over_the_free_reactants_at_298_K_kJ_mol": {"ωB97M-V": -82.0, "PW6B95-D3(BJ)": -78.6, "PBE0-D3(BJ)": -83.4, "r²SCAN-D4": -87.6, "range": "9.0 kJ/mol, 11% of their mean size", "signs": "agree"}, "entropy_at_298_K_J_mol_K": -166.2, "parting": ["Mo–Cl 2.34 Å, order 0.90", "H–N 1.02 Å, order 0.95"], "forming": ["Mo–N 2.26 Å, order 0.49; summed over that group's 2 donor atoms, 0.53", "H–Cl 2.80 Å, order 0.00"], "charge_on_the_first_reactants_atoms_e": -0.28}]}], "rates": {"°C": [100, 200, 300, 400], "log10_rate_constant_cm3_per_molecule_and_s": {"ωB97M-V": [-17.7, -17.2, -16.7, -16.4], "PW6B95-D3(BJ)": [-18.4, -17.6, -17.1, -16.8], "PBE0-D3(BJ)": [-16.6, -16.2, -16.0, -15.8], "r²SCAN-D4": [-16.4, -16.1, -15.9, -15.7], "CCSD(T)": [-17.8, -17.2, -16.8, -16.5], "range": [2.0, 1.5, 1.2, 1.1]}, "ωB97M-V_log10_chance_per_collision": [-8.4, -7.8, -7.5, -7.2], "ωB97M-V_limited_at_300_°C_by": "a saddle", "ωB97M-V_tunnelling_factor_at_the_highest_saddle": [1.0, 1.0, 1.0, 1.0]}, "run_times": ["search over shapes, conformers and spins, with the learned potential OrbMol-v2, 4 runs (2 to 9 atoms): 10 to 28 s each on 4 vCPUs (AMD EPYC).", "ωB97X-D3(BJ) relaxations and vibrations, and single points in four functionals, in PySCF, 2 runs (5 to 9 atoms): 182 to 562 s each on 8 vCPUs (AMD EPYC, Intel Xeon).", "ωB97X-D3(BJ) relaxations and vibrations, and single points in four functionals, in PySCF, 2 runs (2 to 6 atoms): 8 to 35 s each on 4 vCPUs (AMD EPYC).", "search for a reaction's path, with the learned potential OrbMol-v2, 2 runs (11 atoms): 327 to 423 s each on 16 vCPUs (AMD EPYC).", "ωB97X-D3(BJ) saddle search and vibrations, and single points in four functionals, in PySCF (11 atoms): 2,204 s on 8 vCPUs (AMD EPYC).", "ωB97X-D3(BJ) relaxation of a complex, its vibrations, and single points in four functionals, in PySCF (11 atoms): 782 s on 8 vCPUs (AMD EPYC).", "CCSD(T) in a triple-zeta basis, and MP2 in that and a quadruple-zeta one, in PySCF, 2 runs (9 to 11 atoms): 704 to 1,699 s each on 16 vCPUs (AMD EPYC).", "CCSD(T) in a triple-zeta basis, and MP2 in that and a quadruple-zeta one, in PySCF (5 atoms): 304 s on 8 vCPUs (AMD EPYC).", "CCSD(T) in a triple-zeta basis, and MP2 in that and a quadruple-zeta one, in PySCF, 2 runs (2 to 6 atoms): 4 to 22 s each on 4 vCPUs (AMD EPYC)."]}